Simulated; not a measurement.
{"title": "Ordered monolayers of R–PO(OH)₂ (R = 1H,1H,2H,2H-perfluorodecyl) on bare Ni(111)", "method": "Plane-wave PAW DFT in VASP 6.6.1, at 0 K with no vibrations. rev-vdW-DF2 relaxed the structures, and r²SCAN+rVV10, optB88-vdW and BEEF-vdW are single points on those. The three vdW-DFs use VASP's recommended PAW datasets at 500 eV, and r²SCAN+rVV10 harder ones at 600 eV. The single points have real-space projectors, a dipole correction and on a metal a finer mesh of k-points than the relaxations. Smearing is Gaussian, of 0.15 eV on a metal and otherwise 0.03, and energies are extrapolated to none. At each density, rigid molecules with extended chains were packed from random starts, the learned potential PET-MAD-S with D3 relaxed and varied the best of those, and DFT relaxed the lowest few. The free molecule is the lowest of up to four conformers, with its chain extended. A second search on the potential began from the lowest arrangements of the heads and their protons that it had found with ethyl tails. The face is a ferromagnet, with collinear spins.", "known_errors": "This kind of calculation missed our marks against measured monolayers, each of which was compared at its measured density, or else at the one with the lowest energy per molecule. For 33 layers the change of work function was off by 0.5 to 0.6 eV (69 to 87%, by the functional), mostly too negative, which is about as poor as guessing one value. Only 8 of those were measured from a clean face, and there rev-vdW-DF2 was off by 0.4 eV (56%). The tilts of 22 were off by 23° (109%), mostly too large. The thicknesses of 13 were off by 18%, and the densities of 18 by 19%, both mostly too small. The energies are unchecked. A second, harder search of 55 random layers found a packing over 0.1 eV lower for 3 of them, by up to 0.3 eV (16%). It moved their changes of work function, which depend strongly on the packing, by about 0.14 eV (12%) on average, and by up to 1.6 eV. Finer k-points moved 16 layers' energies by at most 0.02 eV (0.3% on average). The layer is a perfect crystal with at most three molecules in its cell, on a flat face. So small a cell can space the heads unevenly, which overstates a layer's crowding. A real layer has disordered chains, domains and pinholes, and may rebuild the face, as thiolates do on Cu, Ag and Au by binding adatoms. The search started from the stated form of the head, with acidic protons free to move, so another form may be lower. No barrier to forming the layer, or to its falling apart, was calculated. The energies leave out the entropy that a gas loses on binding, and any solvent, so they don't by themselves say which density forms. ", "face": {"name": "bare Ni(111)", "made": "The slab was cut from the bulk crystal, with 4 atomic layers. The lowest 2 are held at the bulk's places. It keeps the lattice constants of r²SCAN+rVV10, and was relaxed again in each layer's own cell."}, "molecule": {"formula": "C₁₀H₆F₁₇O₃P", "smiles": "OP(=O)(O)CCC(F)(F)C(F)(F)C(F)(F)C(F)(F)C(F)(F)C(F)(F)C(F)(F)C(F)(F)F", "R": "1H,1H,2H,2H-perfluorodecyl"}, "equation": "R–PO(OH)₂ → RPO₃H* + ½ H₂", "notation": "* marks what is on the face, and a negative energy is downhill from the clean face and the gas. A tilt is from the face's normal, and the thickness runs from the clean face's highest atom to each molecule's highest, both other than H, and is averaged over the cell's molecules. The change of work function is that of the vacuum level over the face, against that under the slab. The change of moment is the whole cell's spin less the clean slab's, and is uncertain by about 0.2 μB, a third of a thiolate's.", "layers": [{"molecules_per_nm²": 3.21, "area_per_molecule_Å²": 31.2, "molecules_in_the_cell": 1, "k_points": "7×9, and 5×6 in r²SCAN+rVV10", "energy_of_the_equation_per_molecule_eV": {"rev-vdW-DF2": -2.08, "r²SCAN+rVV10": -2.69, "optB88-vdW": -2.74, "BEEF-vdW": -1.87}, "energy_per_area_in_rev-vdW-DF2_eV_per_nm²": -6.7, "change_of_work_function_eV": {"rev-vdW-DF2": 0.18, "r²SCAN+rVV10": 0.26, "optB88-vdW": 0.24, "BEEF-vdW": 0.37}, "change_of_moment_per_molecule_μB": {"rev-vdW-DF2": 0.2, "r²SCAN+rVV10": 0.2, "optB88-vdW": 0.1, "BEEF-vdW": 0.2}, "work_function_of_the_clean_slab_eV": {"rev-vdW-DF2": 5.38, "r²SCAN+rVV10": 5.02, "optB88-vdW": 5.38, "BEEF-vdW": 5.28}, "tilt_of_each_tail_degrees": [42], "thickness_Å": 13.8, "gauche_bonds_within_the_cell's_tails": 0, "each_molecule's_bonds_to_the_face_Å": ["O–Ni 1.94, O–Ni 2.00"], "packings_relaxed_with_the_potential": 238, "DFT's_other_packings_above_it_eV_per_molecule": [0.0, 0.12]}, {"molecules_per_nm²": 2.75, "area_per_molecule_Å²": 36.4, "molecules_in_the_cell": 1, "k_points": "7×7, and 5×5 in r²SCAN+rVV10", "energy_of_the_equation_per_molecule_eV": {"rev-vdW-DF2": -1.81, "r²SCAN+rVV10": -2.36, "optB88-vdW": -2.35, "BEEF-vdW": -1.61}, "energy_per_area_in_rev-vdW-DF2_eV_per_nm²": -5.0, "change_of_work_function_eV": {"rev-vdW-DF2": -0.03, "r²SCAN+rVV10": 0.05, "optB88-vdW": 0.01, "BEEF-vdW": 0.13}, "change_of_moment_per_molecule_μB": {"rev-vdW-DF2": 0.1, "r²SCAN+rVV10": 0.3, "optB88-vdW": 0.0, "BEEF-vdW": 0.1}, "work_function_of_the_clean_slab_eV": {"rev-vdW-DF2": 5.36, "r²SCAN+rVV10": 5.01, "optB88-vdW": 5.38, "BEEF-vdW": 5.28}, "tilt_of_each_tail_degrees": [46], "thickness_Å": 13.2, "gauche_bonds_within_the_cell's_tails": 0, "each_molecule's_bonds_to_the_face_Å": ["O–Ni 2.00, O–Ni 2.06, O–Ni 2.07"], "packings_relaxed_with_the_potential": 240, "DFT's_other_packings_above_it_eV_per_molecule": [0.02, 0.11]}, {"molecules_per_nm²": 2.4, "area_per_molecule_Å²": 41.6, "molecules_in_the_cell": 1, "k_points": "5×8, and 4×6 in r²SCAN+rVV10", "energy_of_the_equation_per_molecule_eV": {"rev-vdW-DF2": -2.03, "r²SCAN+rVV10": -2.57, "optB88-vdW": -2.63, "BEEF-vdW": -1.82}, "energy_per_area_in_rev-vdW-DF2_eV_per_nm²": -4.9, "change_of_work_function_eV": {"rev-vdW-DF2": 0.18, "r²SCAN+rVV10": 0.22, "optB88-vdW": 0.23, "BEEF-vdW": 0.32}, "change_of_moment_per_molecule_μB": {"rev-vdW-DF2": 0.2, "r²SCAN+rVV10": -0.2, "optB88-vdW": 0.2, "BEEF-vdW": 0.2}, "work_function_of_the_clean_slab_eV": {"rev-vdW-DF2": 5.36, "r²SCAN+rVV10": 5.02, "optB88-vdW": 5.38, "BEEF-vdW": 5.28}, "tilt_of_each_tail_degrees": [57], "thickness_Å": 11.6, "gauche_bonds_within_the_cell's_tails": 0, "each_molecule's_bonds_to_the_face_Å": ["O–Ni 1.95, O–Ni 1.99"], "packings_relaxed_with_the_potential": 238, "DFT's_other_packings_above_it_eV_per_molecule": [0.03, 0.07]}], "between_the_densities": {"molecules_per_nm²_with_the_lowest_energy_per_molecule": {"rev-vdW-DF2": 3.21, "r²SCAN+rVV10": 3.21, "optB88-vdW": 3.21, "BEEF-vdW": 3.21}, "one_density_is_within_0.05_eV_of_the_lowest_in_every_method": true, "energy_of_each_added_molecule_eV": {"from 2.40 to 2.75 per nm²": {"rev-vdW-DF2": -0.3, "r²SCAN+rVV10": -0.9, "optB88-vdW": -0.4, "BEEF-vdW": -0.2}, "from 2.75 to 3.21 per nm²": {"rev-vdW-DF2": -3.7, "r²SCAN+rVV10": -4.7, "optB88-vdW": -5.1, "BEEF-vdW": -3.5}}, "note": "An added molecule's energy is a small difference between two layers, which magnifies their errors several times."}, "structure_of_one_layer": {"molecules_per_nm²": 3.21, "cell_Å": [[-1.225, 6.366, 0.0], [-4.901, 0.0, 0.0], [0.0, 0.0, 42.0]], "atoms_Å": ["Ni -4.90 1.41 1.00 held", "Ni -3.68 0.71 3.00 held", "Ni -3.67 6.38 5.04", "Ni -2.45 5.65 7.00", "Ni -1.23 3.54 1.00 held", "Ni -4.90 2.83 3.00 held", "Ni -3.67 2.11 5.02", "Ni -2.48 1.38 7.17", "Ni -2.45 5.66 1.00 held", "Ni -1.23 4.95 3.00 held", "Ni -4.90 4.23 5.02", "Ni -3.67 3.54 6.98", "Ni -2.45 1.41 1.00 held", "Ni -1.23 0.71 3.00 held", "Ni -6.13 6.36 4.99", "Ni -4.90 5.65 6.98", "Ni -3.68 3.54 1.00 held", "Ni -2.45 2.83 3.00 held", "Ni -1.24 2.12 5.05", "Ni -4.91 1.38 6.96", "Ni -4.90 5.66 1.00 held", "Ni -3.68 4.95 3.00 held", "Ni -2.44 4.23 5.03", "Ni -1.20 3.55 7.12", "O -2.61 1.51 9.16", "P -1.47 2.31 9.85", "O -0.94 3.50 9.04", "O -0.27 1.33 10.23", "C -2.16 2.91 11.40", "C -1.30 3.98 12.10", "C -2.15 4.72 13.11", "F -2.78 3.82 13.95", "F -3.16 5.41 12.44", "C -1.37 5.75 13.98", "F -0.36 5.06 14.60", "F -0.82 6.68 13.14", "C -2.19 6.50 15.09", "F -2.75 5.57 15.91", "F -3.18 7.20 14.46", "C -1.37 7.51 15.97", "F -0.35 6.83 16.57", "F -0.86 8.47 15.14", "C -2.20 8.22 17.10", "F -3.22 8.91 16.51", "F -2.72 7.27 17.92", "C -1.38 9.23 17.99", "F -0.85 10.19 17.18", "F -0.38 8.54 18.61", "C -2.22 9.95 19.10", "F -3.22 10.67 18.50", "F -2.76 9.02 19.93", "C -1.42 10.96 20.00", "F -0.45 10.34 20.70", "F -0.87 11.95 19.26", "F -2.29 11.52 20.87", "H 0.63 1.45 9.79", "H -2.36 2.06 12.06", "H -3.13 3.35 11.10", "H -0.90 4.71 11.38", "H -0.45 3.52 12.63"]}, "run_times": ["rev-vdW-DF2 relaxation of a molecule in VASP, with the learned potential PET-MAD-S choosing the steps, 3 runs (37 atoms): 749 to 2,086 s each on 32 vCPUs (AMD EPYC).", "single points of a molecule in VASP, in rev-vdW-DF2, optB88-vdW, BEEF-vdW (37 atoms): 1,159 s on 32 vCPUs (AMD EPYC).", "single points of a molecule in VASP, in r²SCAN+rVV10 (37 atoms): 684 s on 32 vCPUs (AMD EPYC).", "rev-vdW-DF2 relaxation of a molecule in VASP, with the learned potential PET-MAD-S choosing the steps (2 atoms): 160 s on 8 vCPUs (AMD EPYC).", "single points of a molecule in VASP, in rev-vdW-DF2, optB88-vdW, BEEF-vdW (2 atoms): 206 s on 8 vCPUs (AMD EPYC).", "single points of a molecule in VASP, in r²SCAN+rVV10 (2 atoms): 183 s on 8 vCPUs (AMD EPYC).", "search over packings with the learned potential PET-MAD-S and D3, 18 runs (36 to 68 atoms): 211 to 688 s each on 16 vCPUs (AMD EPYC, Intel Xeon).", "rev-vdW-DF2 relaxation in VASP, with the learned potential PET-MAD-S choosing the steps, 10 runs (60 to 68 atoms): 4,882 to 26,564 s each on 32 vCPUs (AMD EPYC, Intel Xeon).", "rev-vdW-DF2 relaxation in VASP, with the learned potential PET-MAD-S choosing the steps, 6 runs (24 to 32 atoms): 1,903 to 4,320 s each on 16 vCPUs (AMD EPYC).", "single points in VASP, in rev-vdW-DF2, optB88-vdW, BEEF-vdW, with spin, 6 runs (24 to 68 atoms): 3,280 to 11,480 s each on 32 vCPUs (AMD EPYC, Intel Xeon).", "single points in VASP, in r²SCAN+rVV10, with spin, 6 runs (24 to 68 atoms): 6,404 to 24,073 s each on 32 vCPUs (AMD EPYC)."]}